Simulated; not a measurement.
{"film": "amorphous In–Al oxide (In:Al = 2:1)", "defect": "an oxygen vacancy", "series": "Oxygen vacancies in amorphous In–Al oxide (In:Al = 2:1), from site to site", "method": "Plane-wave PAW DFT in our DFT code, at the one k-point (¼, ¼, ¼) and at the film's own fixed lattice. r²SCAN found the structures, with the middle of a smooth cutoff at 330 eV in the searches and then at 540 eV. HSE06, DD-PBE0 and HISS are single points at those structures, at 510 eV. DD-PBE0 has 1/ε∞ = 0.284 of exact exchange, by the film's calculated ε∞, and HISS is a double range-separated hybrid. An even number of electrons was relaxed without spin, and then tested for a lower magnetic state in r²SCAN, but in the hybrids only at saddles with a narrow gap. \"HSE06, relaxed\" is no single point, but has each structure converged again in HSE06. At each charge DFT relaxed starting structures about the site, and for a full shell that stayed there a learned potential proposed more. The lowest form at the site was taken, which needn't be the lowest in the cell. Where hops were searched, it then settled, step by step, into any lower minimum that it reaches with its electrons kept, either over less than 0.2 eV or, if that minimum is no hop away, by a way no higher than its lowest hop. Values are for the settled form unless they say otherwise. A vacancy lies at that O site of the perfect film which is left over when all O are matched to those by the least movement, so it can move while trapped electrons stay on some of the same metals. An ionised one often settles at another site, and its main level then includes that move. Annealing, which wasn't done, would let an ionised one find lower sites and the glass close up further about it, and so raise its levels. Where no other start held two electrons, some moved metals or an O by 1 to 3 Å to make room for them, and how fast such a form arises is unknown. A hop moves an O or H by over 1.5 Å to another site, or changes what an H is bonded to. It keeps any trapped electrons at every minimum and saddle on its way, and in r²SCAN has a barrier back of at least 0.15 eV. Its barrier is r²SCAN's highest saddle over the start, with no zero-point energy or correction for images. Where it has several, those within 0.1 eV of that one were tested too, and some lower ones, as where its prefactor is large. Its rate adds the waiting time over any of them that lengthens the wait by a quarter or more in some method. An untested one may still be the slowest. A rate is along that one way, and counts no time in any minimum but the start. A hop's end may fall further. A single hop may be undone, so these aren't the activation energies of diffusion. Climbing-image nudged elastic bands (NEBs) ran towards the likeliest neighbouring minima. A saddle was sought at each hump, and any that converged was relaxed down both sides, until saddles, or NEBs with no hump, joined the two ends, or a few rounds had run. The lowest hops found are given, with each sort of end in turn. Rates are from harmonic transition-state theory with quantum modes and no thermal expansion, times Skodje and Truhlar's tunnelling factor for a parabolic barrier. A prefactor is one saddle's rate divided by exp(−barrier/kT), so it includes the zero-point energy, which the barrier leaves out. Every method's rate has r²SCAN's prefactor, in which any other mode within 15 cm⁻¹ of zero counts as 15. The modes are the whole cell's, at the lower cutoff. Structures and charges are r²SCAN's. A metal counts as bonded to O and to H within 2.65 and 2.45 Å for In and 2.35 and 2.2 Å for Al. A bond to O is broken or made if it passes that by 0.15 Å on both sides. Coordinates are in Å from the O, the vacant site, the H or the middle of two H.", "film's_making": "The film is modelled by 6 cubic and periodic cells of 150 atoms, with no surface and no hydrogen of their own. They're fully oxidised (In at +3, Al at +3), so no cation dopes them, and they have no carriers. A learned potential cooled each from a melt, at 30 K/ps from 1,900 to 700 K, at no pressure. Its cations began mixed at random, and cells so small can't show whether they would separate. r²SCAN relaxed the cells to zero pressure, though a cube keeps a shear stress, mostly of 1 to 2 GPa, and aged them: it put a vacancy (neutral, and +2) or a proton at each O, or a hydride beside each metal atom, relaxed, undid that and relaxed again, and kept forms that were over 0.04 eV lower with no O–O or metal–metal bond. A wider search can still find lower ones. A sputtered or ALD film isn't made so, and its structure may differ.", "known_errors": "A random sample of defects was repeated, across some tens of amorphous oxides of In or Sn with various other cations. At the same structures, 55 r²SCAN barriers differed in VASP by 0.04 eV (root mean square; 5% of their mean). Against the RPA at the same structures, 227 barriers differed by 14% of their mean in r²SCAN, 8% in HSE06, 7% in DD-PBE0 and 18% in HISS (root mean squares). On average r²SCAN's were 7% lower, and HISS's 7% higher. The following tests are of the same methods in amorphous In–Ga–Zn oxides, and not in this film. At 34 sites r²SCAN's search was repeated with twice the effort and another seed. Of their 50 lowest barriers, 37 stayed within 0.05 eV. The rest moved by a median of 24%, and three several-fold, mostly as the defect began in another form. At the full cutoff and with opposite finite differences, 12 hops' r²SCAN prefactors moved by 0.08 of a decade (root mean square; 20%), but the harmonic approximation itself wasn't tested. Converged again in cells eight times as large, in r²SCAN at the lower cutoff, 61 barriers moved by 0.10 eV (root mean square; 12% of their mean), and most where the defect rearranges the film widely. Nine more had saddles whose filled level lay over r²SCAN's conduction edge or within 0.3 eV of it, and at least four of those ionised. Even with their electrons kept at the defect, the nine fell by 25% on average (17% in HSE06 at those structures), and two by over 75%. ", "lab_check": "Nothing that this method gives for defects in this film has been checked against measurements. Against six measured amorphous oxides with Sn or Mg, HSE06's gaps were on average 31% too narrow, and HISS's and DD-PBE0's 12 and 15% off (root mean squares). What follows is of the same method in oxides of In, Ga and Zn alone. We found no measured barrier or rate that is known to be this defect's, so these values are unchecked. Models of films' anneals and transistors' drift that were built on like calculations have missed their tests against measurements.", "cell": {"atoms": "In40 Al20 O90", "side_Å": 12.43, "film's_density_g/cm³": 5.73}, "site": "cell 5, site 149 (In2Al), an O that was chosen at random, apart from its cell's others, but its defect then led to a lower form of the cell, in which it needn't be a typical one", "charges": [{"charge": "+2", "start": {"vacant_O_site_in_the_perfect_film": {"its_metals_(and_how_many_O_each_has)": "Al at 1.74 Å (4 O), In at 2.07 Å (6 O), In at 2.12 Å (6 O)", "Bader_charge_e": -1.46, "electron's_potential_energy_over_the_mean_at_O_eV": -0.03}}, "search": "12 relaxations at neighbouring places, 29 NEBs and 39 saddles", "hops": [{"hop": "the vacancy moves", "saddles_on_the_way": 1, "film's_change": {"furthest_move": "O by 1.91 Å", "move_over_0.5_Å": "4 O and 1 In", "bonds_broken": "1 In–O and 1 Al–O", "bonds_made": "2 In–O and 2 Al–O"}, "saddle": {"its_unstable_mode_moves_most": "O", "moving_O's_metals": "In at 2.00 Å (5 O), In at 2.02 Å (5 O)", "atoms_within_3.5_Å_of_the_moving_O_xyz": "O 0.00 0.00 0.00; In -0.17 0.18 1.99; In 0.98 -1.49 -0.95; O 0.66 -0.22 -2.59; In 0.13 1.79 -2.03; Al -2.38 -1.47 -0.18; O -0.94 -2.45 -1.06; O -1.79 1.68 -1.47; O -0.49 2.26 1.74; O -3.09 0.02 0.66; O 1.77 0.47 2.68; O -0.37 -2.03 2.64; O 1.27 -3.20 0.52", "imaginary_wavenumber_cm⁻¹": 169}, "end": {"metals_about_the_emptied_site": "In4"}, "end_over_the_start_eV": {"r²SCAN": -1.63, "HSE06": -1.64, "DD-PBE0": -1.66, "HISS": -1.72, "HSE06, relaxed": -1.63}, "barrier_eV": {"r²SCAN": 0.34, "HSE06": 0.28, "DD-PBE0": 0.26, "HISS": 0.22, "HSE06, relaxed": 0.27}, "barrier's_range_across_methods": {"eV": 0.12, "percent_of_their_mean": 42}, "zero-point_change_eV": 0.01, "rates": {"100 °C": {"prefactor_THz": 1.5, "log10_of_the_rate_per_second": {"r²SCAN": 7.6, "HSE06": 8.4, "DD-PBE0": 8.6, "HISS": 9.2, "HSE06, relaxed": 8.5}, "range_in_decades": 1.6}, "250 °C": {"prefactor_THz": 1.6, "log10_of_the_rate_per_second": {"r²SCAN": 8.9, "HSE06": 9.5, "DD-PBE0": 9.7, "HISS": 10.0, "HSE06, relaxed": 9.6}, "range_in_decades": 1.1}, "400 °C": {"prefactor_THz": 1.6, "log10_of_the_rate_per_second": {"r²SCAN": 9.7, "HSE06": 10.1, "DD-PBE0": 10.2, "HISS": 10.5, "HSE06, relaxed": 10.2}, "range_in_decades": 0.9}}}, {"hop": "the vacancy moves", "saddles_on_the_way": 1, "film's_change": {"furthest_move": "O by 1.70 Å", "move_over_0.5_Å": "4 O and 1 In", "bonds_broken": "2 In–O", "bonds_made": "3 In–O and 1 Al–O"}, "saddle": {"its_unstable_mode_moves_most": "O", "moving_O's_metals": "Al at 1.74 Å (4 O), In at 2.05 Å (5 O)", "atoms_within_3.5_Å_of_the_moving_O_xyz": "O 0.00 0.00 0.00; Al -1.69 0.30 0.30; In 1.96 0.43 -0.46; O 2.15 -1.46 0.90; O -2.15 -1.04 1.38; O -2.61 -0.09 -1.16; In 0.71 -2.85 0.14; In 0.69 1.91 2.15; O 1.48 1.49 -2.19; O 1.92 2.34 0.43; O 0.48 -0.25 3.05; O -2.33 1.80 1.11; In -1.49 -1.41 -2.42; O -0.73 -3.02 -1.29", "imaginary_wavenumber_cm⁻¹": 144}, "end": {"metals_about_the_emptied_site": "In4"}, "end_over_the_start_eV": {"r²SCAN": -0.45, "HSE06": -0.4, "DD-PBE0": -0.4, "HISS": -0.36}, "barrier_eV": {"r²SCAN": 0.36, "HSE06": 0.38, "DD-PBE0": 0.39, "HISS": 0.44, "HSE06, relaxed": 0.37}, "barrier's_range_across_methods": {"eV": 0.08, "percent_of_their_mean": 21}, "zero-point_change_eV": -0.01, "rates": {"100 °C": {"prefactor_THz": 2.1, "log10_of_the_rate_per_second": {"r²SCAN": 7.5, "HSE06": 7.2, "DD-PBE0": 7.0, "HISS": 6.4, "HSE06, relaxed": 7.3}, "range_in_decades": 1.1}, "250 °C": {"prefactor_THz": 2.1, "log10_of_the_rate_per_second": {"r²SCAN": 8.9, "HSE06": 8.7, "DD-PBE0": 8.6, "HISS": 8.1, "HSE06, relaxed": 8.7}, "range_in_decades": 0.8}, "400 °C": {"prefactor_THz": 2.1, "log10_of_the_rate_per_second": {"r²SCAN": 9.7, "HSE06": 9.5, "DD-PBE0": 9.4, "HISS": 9.1, "HSE06, relaxed": 9.5}, "range_in_decades": 0.6}}, "notes": ["At the end, relaxing in HSE06 led to another structure, with a move of 1.2 Å, so that has no value."]}, {"hop": "the vacancy moves", "saddles_on_the_way": 1, "film's_change": {"furthest_move": "O by 2.23 Å", "move_over_0.5_Å": "5 O, 1 In and 2 Al", "bonds_broken": "1 Al–O", "bonds_made": "5 In–O and 1 Al–O"}, "saddle": {"its_unstable_mode_moves_most": "O", "moving_O's_metals": "Al at 1.69 Å (4 O), In at 2.02 Å (6 O)", "atoms_within_3.5_Å_of_the_moving_O_xyz": "O 0.00 0.00 0.00; Al -0.64 -1.43 -0.65; In 1.32 0.64 1.40; O 0.75 -2.22 -1.58; O -1.32 -2.54 0.55; In 2.51 -0.96 -1.21; O 2.78 0.96 -0.37; O -1.90 -1.47 -1.88; O -0.17 2.58 -1.70; O 1.17 -1.61 2.42; O 1.24 2.75 1.25; O 0.28 0.69 3.26; In 1.77 2.09 -1.92", "imaginary_wavenumber_cm⁻¹": 101}, "end": {"metals_about_the_emptied_site": "InAl2"}, "end_over_the_start_eV": {"r²SCAN": 1.14, "HSE06": 1.25, "DD-PBE0": 1.24, "HISS": 1.31, "HSE06, relaxed": 1.27}, "barrier_eV": {"r²SCAN": 1.33, "HSE06": 1.42, "DD-PBE0": 1.43, "HISS": 1.5, "HSE06, relaxed": 1.43}, "barrier's_range_across_methods": {"eV": 0.17, "percent_of_their_mean": 12}, "zero-point_change_eV": -0.01, "rates": {"100 °C": {"prefactor_THz": 0.81, "log10_of_the_rate_per_second": {"r²SCAN": -6.1, "HSE06": -7.3, "DD-PBE0": -7.3, "HISS": -8.4, "HSE06, relaxed": -7.4}, "range_in_decades": 2.3}, "250 °C": {"prefactor_THz": 0.78, "log10_of_the_rate_per_second": {"r²SCAN": -0.9, "HSE06": -1.8, "DD-PBE0": -1.8, "HISS": -2.6, "HSE06, relaxed": -1.9}, "range_in_decades": 1.7}, "400 °C": {"prefactor_THz": 0.77, "log10_of_the_rate_per_second": {"r²SCAN": 1.9, "HSE06": 1.2, "DD-PBE0": 1.2, "HISS": 0.6, "HSE06, relaxed": 1.2}, "range_in_decades": 1.3}}}]}, {"charge": "0", "start": {"vacant_O_site_in_the_perfect_film": {"its_metals_(and_how_many_O_each_has)": "Al at 1.74 Å (4 O), In at 2.07 Å (6 O), In at 2.12 Å (6 O)", "Bader_charge_e": -1.46, "electron's_potential_energy_over_the_mean_at_O_eV": -0.03}, "trapped_electrons": {"of_the_highest_filled_level": "In with 4 O has 20% (and gains 0.64 e), In with 5 O has 15% (and gains 0.52 e)", "closest_of_those_metals": "In–In at 2.82 Å, against 3.31 in the perfect film"}}, "search": "13 relaxations at neighbouring places, 11 NEBs and 12 saddles", "ionising": "It can give electrons to the conduction band. In r²SCAN the lowest such way found has its top 0.42 eV over the start. That is only an upper bound, and has no rate, since the band lies well over its true edge at this k-point. That way is lower than any hop that was found at this charge, so in r²SCAN it would probably ionise first.", "hops": [{"hop": "the vacancy moves", "saddles_on_the_way": 2, "film's_change": {"furthest_move": "O by 3.16 Å", "move_over_0.5_Å": "4 O and 2 In", "bonds_broken": "4 In–O and 1 Al–O", "bonds_made": "3 In–O and 1 Al–O"}, "saddle": {"its_unstable_mode_moves_most": "O", "moving_O's_metals": "Al at 1.97 Å (4 O), In at 2.18 Å (6 O), In at 2.19 Å (5 O)", "atoms_within_3.5_Å_of_the_moving_O_xyz": "O 0.00 0.00 0.00; Al -0.87 -1.67 0.59; In 1.79 0.69 -1.05; In -1.34 1.53 0.81; O -1.79 -0.58 1.69; In 1.54 -0.71 2.35; O 2.85 -0.42 0.60; O -1.53 -2.38 -0.88; O -2.40 1.83 -0.97; O 2.22 -1.20 -1.93; O 1.55 1.43 2.39; In -1.12 1.55 -2.64; O 0.80 0.88 -3.11", "imaginary_wavenumber_cm⁻¹": 112}, "end": {"trapped_electrons": {"of_the_highest_filled_level": "In with 3 O has 28% (and gains 0.87 e), In with 5 O has 6% (and gains 0.17 e)", "closest_of_those_metals": "In–In at 3.50 Å, against 3.80 in the perfect film"}, "metals_about_the_emptied_site": "In3"}, "end_over_the_start_eV": {"r²SCAN": -1.05, "HSE06": -0.99, "DD-PBE0": -0.99, "HISS": -0.99, "HSE06, relaxed": -0.96}, "barrier_eV": {"r²SCAN": 1.18, "HSE06": 1.38, "DD-PBE0": 1.53, "HISS": 1.82, "HSE06, relaxed": 1.42}, "barrier's_range_across_methods": {"eV": 0.63, "percent_of_their_mean": 43}, "zero-point_change_eV": -0.05, "rates": {"100 °C": {"prefactor_THz": 35.0, "log10_of_the_rate_per_second": {"DD-PBE0": -7.1}}, "250 °C": {"prefactor_THz": 29.0, "log10_of_the_rate_per_second": {"DD-PBE0": -1.2}}, "400 °C": {"prefactor_THz": 27.0, "log10_of_the_rate_per_second": {"DD-PBE0": 2.0}}}, "notes": ["At the saddle, in r²SCAN, HSE06, HISS and relaxed HSE06, the highest filled level lies over the conduction edge or within 0.3 eV of it, so in a larger cell the band may take its electrons."]}, {"hop": "the vacancy moves", "saddles_on_the_way": 2, "film's_change": {"furthest_move": "O by 3.01 Å", "move_over_0.5_Å": "5 O and 2 In", "bonds_broken": "5 In–O and 1 Al–O", "bonds_made": "2 In–O and 1 Al–O"}, "saddle": {"its_unstable_mode_moves_most": "O", "moving_O's_metals": "In at 2.16 Å (5 O), Al at 2.18 Å (4 O), In at 2.21 Å (5 O), In at 2.48 Å (6 O)", "atoms_within_3.5_Å_of_the_moving_O_xyz": "O 0.00 0.00 0.00; In 1.02 1.90 0.09; Al -1.51 -0.47 1.50; In 1.82 -1.00 0.76; In 0.22 -0.03 -2.47; O 0.83 -2.63 -0.23; O -2.52 -1.20 0.24; O 2.18 0.94 1.58; O 0.02 2.18 -2.06; O -1.65 -0.97 -2.43; O -0.61 3.00 0.62; In -1.38 -2.66 -0.91; O -2.47 0.91 2.23", "imaginary_wavenumber_cm⁻¹": 206}, "end": {"trapped_electrons": {"of_the_highest_filled_level": "In with 3 O has 21% (and gains 0.72 e), In with 5 O has 13% (and gains 0.37 e)", "closest_of_those_metals": "In–In at 2.98 Å, against 3.72 in the perfect film"}, "metals_about_the_emptied_site": "In4"}, "end_over_the_start_eV": {"r²SCAN": -0.73, "HSE06": -0.74, "DD-PBE0": -0.74, "HISS": -0.74, "HSE06, relaxed": -0.73}, "barrier_eV": {"r²SCAN": 1.49, "HSE06": 1.7, "DD-PBE0": 1.81, "HISS": 2.13, "HSE06, relaxed": 1.72}, "barrier's_range_across_methods": {"eV": 0.63, "percent_of_their_mean": 36}, "zero-point_change_eV": -0.09, "rates": {"100 °C": {"prefactor_THz": 310.0, "log10_of_the_rate_per_second": {"HSE06": -8.5, "DD-PBE0": -9.9, "HISS": -14.2, "HSE06, relaxed": -8.7}, "range_in_decades": 5.8}, "250 °C": {"prefactor_THz": 230.0, "log10_of_the_rate_per_second": {"HSE06": -2.0, "DD-PBE0": -3.0, "HISS": -6.1, "HSE06, relaxed": -2.2}, "range_in_decades": 4.1}, "400 °C": {"prefactor_THz": 200.0, "log10_of_the_rate_per_second": {"HSE06": 1.6, "DD-PBE0": 0.8, "HISS": -1.6, "HSE06, relaxed": 1.4}, "range_in_decades": 3.2}}, "notes": ["At the saddle, in r²SCAN, the highest filled level lies over the conduction edge or within 0.3 eV of it, so in a larger cell the band may take its electrons."]}], "notes": ["The search went on past any minimum in which its electrons stayed on the same two metals, or in the same lone pair of a Sn, Sb or Ge, and counted that as its own site."]}], "note_on_the_runs": "A run of rough relaxations has up to four, with the time of all and the steps of the longest.", "run_times": ["rough r²SCAN relaxations of a search, in our DFT code, 7 runs (149 atoms): 63 to 858 s each on 4 vCPUs (AMD EPYC, Intel Xeon).", "rough r²SCAN bands, with their saddles and descents, in our DFT code, 40 runs (149 atoms): 157 to 2,872 s each on 4 vCPUs (AMD EPYC, Intel Xeon).", "r²SCAN saddle search and single point, in our DFT code, 6 runs (149 atoms): 141 to 310 s each on 8 vCPUs (AMD EPYC, Intel Xeon).", "single points in HSE06, DD-PBE0, HISS, with the search for lower states, in our DFT code, 10 runs (149 atoms): 37 to 102 s each on one H100.", "HSE06 saddle search and single point, in our DFT code, 5 runs (149 atoms): 25 to 39 s each on one H100.", "r²SCAN relaxation and single point, in our DFT code, 5 runs (149 atoms): 136 to 461 s each on 8 vCPUs (AMD EPYC, Intel Xeon).", "HSE06 relaxation and single point, in our DFT code, 5 runs (149 atoms): 20 to 32 s each on one H100.", "the whole cell's rough r²SCAN force constants, by finite differences, in our DFT code, 7 runs (149 atoms): 115 to 164 s each on one H100."]}